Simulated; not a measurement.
{"material": "Fm-3m TaC(100) on Pmn2₁ AgCu₂PS₄(110)", "family": "metals on semiconductors and insulators", "design": {"substrate": "AgCu2PS4", "film": "TaC", "fit": 1}, "method": "One abrupt interface between two stoichiometric slabs in vacuum, at 0 K, with the film strained to the substrate. Indices are on the axes of each space group's standard setting. Each crystal was relaxed beforehand in r²SCAN+rVV10 in VASP. The learned potential PET-MAD ranked its faces and endings, and with D3 chose the arrangement, and but for magnetic metals and some other magnets set the film's thinning and inner displacements and each slab's far face, which DFT holds as they are. r²SCAN+rVV10 in our DFT code (PAW, 480 eV, dipole correction) relaxed up to 6 Å on each side of the interface, and the same atoms of each slab alone, for up to three pairs of endings. The values are those of the pair with the highest work of separation less the cost of its two cuts, which is the potential's less what the bare slabs gain in DFT. Band edges are those of the unstrained bulk crystals in HSE06, plus any spin–orbit shift from r²SCAN in VASP, lined up by the atoms' potentials in each slab's middle, and followed to the interface along any field there.", "check_against_measurements": {"summary": "The barriers were compared with published measurements on 249 pairs, whatever face was measured and with a pair's two barriers related by its measured gap, and were 0.45 eV off for electrons and 0.53 for holes (root mean square), with the largest misses on wide gaps. Their differences between two substrates under one metal beat predicting none, though for electrons only narrowly without the gaps of over 5 eV, but those between two metals on one substrate didn't: they were 0.44 eV off against 0.38, though 70% of those measured at 0.2 eV or more had the right sign. The works were compared with those of 62 pairs, mostly from liquid drops on ceramics or glass and then raised by 28% (the median by which the solid metals' calculated surface energies exceed their liquids' measured surface tensions), and were 0.76 J/m² too high on average, most of all on nitrides, SiC and diamond, and their differences were worse than predicting none (1.04 against 0.54 J/m²). The dipole is unchecked. Where two metals' barriers were calculated to differ by 0.65 eV or more, the measured difference was typically a third of that, so a ranking of metals is the calculation's, and may not hold in real contacts. The 25 electron barriers that were calculated at 0.6 eV or less, with 1.5 eV or more for holes, were 0.5 eV too low on average. About a fifth of the library was added after this comparison: most of its magnets, ordered alloys and semimetals, every crystal of over 24 atoms, and those with Pr, Nd or a noble gas. Eleven electron barriers with those metals, seven of them Cr's, were then 0.77 eV off, or 0.43 without Cr on BN, which was 2.2 eV too low. Three more were stopped unfinished.", "properties": {"electron barrier": {"bar": "missed, with an error in a change of substrate of 0.63 eV, against a bar of 0.40 and 1.31 for predicting no change", "least_change_taken_as_resolved": "0.65 eV"}, "hole barrier": {"bar": "missed, with an error in a change of substrate of 0.80 eV, against a bar of 0.40 and 1.71 for predicting no change", "least_change_taken_as_resolved": "0.8 eV"}}, "failed": {"a barrier's change between two metals on one substrate": "an error of 0.44 eV, against a bar of 0.40 and 0.38 for predicting no change", "work of separation": "an error in a change of 1.04 J/m², against a bar of 0.45 and 0.54 for predicting no change"}}, "warnings": ["Nothing tests how far the two crystals would react in time, or whether this interface could be grown. Other faces, endings or oxygen contents can give very different values."], "caution": "Some of these results are doubtful; see the notes after them.", "substrate": {"formula": "AgCu2PS4", "space_group": "Pmn2_1", "lattice_lengths_A": [7.581, 6.244, 6.148], "face": "(110)", "cells_in_the_ending": 1, "outer_planes_before_relaxing": "AgS, CuS at 0.4 Å, CuS at 1.2 Å, PS at 1.7 Å", "on_the_relaxed_bare_face": "each element's outermost atom lies at a depth of 0.0 Å for S, 0.5 Å for Ag, 1.0 Å for Cu and 1.6 Å for P", "hse06_gap_eV": 2.49, "r2scan_rvv10_gap_without_spin_orbit_coupling_eV": 1.58, "spin_orbit_coupling_included": true, "bare_ionisation_energy_eV": 5.73, "bare_electron_affinity_eV": 3.24}, "film": {"formula": "TaC", "space_group": "Fm-3m", "lattice_lengths_A": [4.455, 4.455, 4.455], "face": "(100)", "cells_in_the_ending": 1, "outer_planes_before_relaxing": "TaC, TaC at 2.2 Å", "on_the_relaxed_bare_face": "each element's outermost atom lies at a depth of 0.0 Å for C and 0.2 Å for Ta", "note": "The lattice lengths are the unstrained crystal's, and the bare levels the strained film's.", "bare_work_function_eV": 3.7}, "fit": "6 cells of TaC(100) on 1 of AgCu₂PS₄(110), with [011] along [001], in 60.4 Å² and 136 atoms; the film is strained by +3.9% and −2.4% in the plane and −0.1% along its normal", "values": {"electron_barrier_eV": 0.47, "hole_barrier_eV": 2.02, "work_of_separation_J_per_m2": 0.65, "shortest_distance_across_A": 2.59, "interface_dipole_eV": -0.01}, "standard_errors": {}, "definitions": {"electron_barrier_eV": "The substrate's conduction edge less the Fermi level.", "hole_barrier_eV": "The Fermi level less the substrate's valence edge.", "work_of_separation_J_per_m2": "The energy to part the interface into two relaxed slabs, with the film still strained.", "shortest_distance_across_A": "The shortest distance between an atom of the substrate and one of the film.", "interface_dipole_eV": "How far joining raises the film's levels against the substrate's, from where a common vacuum level puts them."}, "search": ["the learned potential PET-MAD, with D3's dispersion, relaxed 32 placings, and has a work of separation of 0.78 J/m² for this one", "AgCu₂PS₄ ends, before relaxing and in one cell of its face, in AgS, CuS at 0.4 Å, CuS at 1.2 Å, PS at 1.7 Å", "TaC ends, before relaxing and in one cell of its face, in TaC, TaC at 2.2 Å"], "other_endings": [], "bonding": "shortest distance across 2.59 Å (Ta–S, the film's atom first); contacts within 1.17 times their covalent radii and 0.7 Å of both atoms' shortest: Ta–S 3.3 per nm² at 2.59–2.80 Å, Ta–Ag 1.7 per nm² at 2.96 Å, Ta–Cu 1.7 per nm² at 3.26 Å", "structure": {"cell_A": [[6.148, 0.0, 0.0], [0.0, 9.822, 0.0], [0.0, 0.0, 44.8]], "symbols": "Ag S Cu S Cu S P S S P S Cu S Cu S Ag Ag S Cu S Cu S P S S P S Cu S Cu S Ag Ag S Cu S Cu S P S S P S Cu S Cu S Ag Ag S Cu S Cu S P S S P S Cu S Cu S Ag Ta C Ta C Ta C Ta C Ta C Ta C Ta C Ta C Ta C Ta C Ta C Ta C Ta C Ta C Ta C Ta C Ta C Ta C Ta C Ta C Ta C Ta C Ta C Ta C Ta C Ta C Ta C Ta C Ta C Ta C Ta C Ta C Ta C Ta C Ta C Ta C", "substrate_atoms": 64, "positions_from_the_learned_potential_A": [[0.35, 7.02, 7.15], [2.65, 6.42, 6.59], [3.12, 8.34, 7.61], [5.19, 9.1, 7.11], [0.28, 3.31, 8.55], [2.35, 3.35, 7.79], [3.1, 5.21, 8.19], [5.19, 5.13, 8.25], [1.94, 0.06, 8.63], [6.03, 9.67, 8.89], [5.21, 1.68, 9.35], [2.92, 1.93, 9.47], [2.34, 5.95, 10.0], [0.05, 6.17, 10.02], [5.6, 8.35, 10.44], [3.07, 8.39, 10.46], [0.03, 2.7, 11.48], [2.51, 2.64, 11.55], [3.1, 4.79, 11.84], [5.36, 5.07, 11.88], [0.03, 9.17, 12.48], [2.29, 9.27, 12.74], [3.05, 1.34, 13.08], [5.11, 1.21, 13.24], [2.03, 5.89, 13.52], [6.12, 5.76, 13.68], [5.36, 7.65, 14.01], [3.1, 7.75, 14.28], [2.29, 2.03, 14.87], [0.03, 2.31, 14.92], [5.58, 4.49, 15.22], [3.09, 4.42, 15.3], [0.01, 8.53, 16.28], [2.51, 8.46, 16.35], [3.1, 0.82, 16.66], [5.36, 1.1, 16.7], [0.03, 5.2, 17.3], [2.29, 5.3, 17.56], [3.05, 7.19, 17.9], [5.11, 7.06, 18.06], [2.03, 1.92, 18.34], [6.12, 1.79, 18.5], [5.36, 3.68, 18.83], [3.1, 3.78, 19.1], [2.29, 7.89, 19.69], [0.05, 8.18, 19.65], [5.6, 0.49, 20.05], [3.14, 0.41, 19.99], [6.13, 4.65, 21.13], [2.5, 4.53, 21.17], [3.09, 6.71, 21.5], [5.36, 7.12, 21.51], [6.09, 1.06, 22.19], [2.22, 1.31, 22.24], [3.03, 3.15, 22.63], [5.09, 2.98, 22.79], [2.08, 7.88, 23.21], [0.0, 7.75, 23.3], [5.46, 9.59, 23.99], [3.34, 9.69, 23.46], [2.22, 3.74, 24.49], [0.11, 4.24, 24.1], [5.57, 6.26, 24.63], [3.13, 6.0, 24.3], [4.22, 8.23, 38.0], [2.69, 6.59, 38.21], [2.68, 0.04, 35.87], [4.22, 8.22, 35.94], [4.22, 8.23, 33.7], [5.76, 0.04, 33.7], [2.68, 0.05, 31.46], [4.22, 8.23, 31.5], [4.26, 8.22, 29.31], [2.68, 0.03, 29.23], [2.69, 0.01, 27.18], [4.21, 8.23, 27.0], [4.22, 4.95, 38.0], [2.69, 3.31, 38.21], [2.68, 6.59, 35.87], [4.22, 4.95, 35.94], [4.22, 4.95, 33.7], [5.76, 6.59, 33.7], [2.68, 6.59, 31.47], [4.22, 4.95, 31.51], [4.22, 4.95, 29.31], [2.69, 6.6, 29.26], [2.68, 6.6, 27.21], [4.22, 4.94, 27.02], [4.22, 1.68, 38.0], [2.69, 0.04, 38.21], [2.68, 3.31, 35.87], [4.22, 1.68, 35.94], [4.22, 1.68, 33.7], [5.76, 3.31, 33.7], [2.68, 3.31, 31.46], [4.22, 1.68, 31.49], [4.21, 1.68, 29.29], [2.68, 3.32, 29.24], [2.69, 3.27, 27.12], [4.22, 1.68, 26.94], [1.15, 8.23, 38.0], [5.76, 6.59, 38.21], [5.76, 0.04, 35.87], [1.15, 8.22, 35.94], [1.15, 8.23, 33.7], [2.68, 0.04, 33.7], [5.76, 0.04, 31.45], [1.15, 8.23, 31.5], [1.11, 8.22, 29.31], [5.76, 0.05, 29.21], [5.76, 0.08, 27.13], [1.16, 8.23, 26.97], [1.15, 4.95, 38.0], [5.76, 3.31, 38.21], [5.76, 6.59, 35.87], [1.15, 4.95, 35.94], [1.15, 4.95, 33.7], [2.68, 6.59, 33.7], [5.76, 6.59, 31.48], [1.15, 4.95, 31.51], [1.14, 4.95, 29.32], [5.76, 6.57, 29.27], [5.77, 6.63, 27.14], [1.15, 4.96, 27.04], [1.15, 1.68, 38.0], [5.76, 0.04, 38.21], [5.76, 3.31, 35.87], [1.15, 1.68, 35.94], [1.15, 1.68, 33.7], [2.68, 3.31, 33.7], [5.76, 3.31, 31.47], [1.15, 1.68, 31.49], [1.16, 1.68, 29.29], [5.76, 3.31, 29.23], [5.76, 3.33, 27.16], [1.15, 1.67, 26.96]], "relaxed_positions_A": [[0.35, 7.02, 7.15], [2.65, 6.42, 6.59], [3.12, 8.34, 7.61], [5.19, 9.1, 7.11], [0.28, 3.31, 8.55], [2.35, 3.35, 7.79], [3.1, 5.21, 8.19], [5.19, 5.13, 8.25], [1.94, 0.06, 8.63], [6.03, 9.67, 8.89], [5.21, 1.68, 9.35], [2.92, 1.93, 9.47], [2.34, 5.95, 10.0], [0.05, 6.17, 10.02], [5.6, 8.35, 10.44], [3.07, 8.39, 10.46], [0.03, 2.7, 11.48], [2.51, 2.64, 11.55], [3.1, 4.79, 11.84], [5.36, 5.07, 11.88], [0.03, 9.17, 12.48], [2.29, 9.27, 12.74], [3.05, 1.34, 13.08], [5.11, 1.21, 13.24], [2.03, 5.89, 13.52], [6.12, 5.76, 13.68], [5.36, 7.65, 14.01], [3.1, 7.75, 14.28], [2.29, 2.03, 14.87], [0.03, 2.31, 14.92], [5.58, 4.49, 15.22], [3.09, 4.42, 15.3], [0.01, 8.53, 16.28], [2.51, 8.46, 16.35], [3.1, 0.82, 16.66], [5.36, 1.1, 16.7], [0.03, 5.2, 17.3], [2.29, 5.3, 17.56], [3.05, 7.19, 17.9], [5.11, 7.06, 18.06], [2.03, 1.92, 18.34], [6.12, 1.79, 18.5], [5.36, 3.68, 18.83], [3.1, 3.78, 19.1], [2.29, 7.89, 19.69], [0.05, 8.16, 19.7], [5.6, 0.49, 20.03], [3.13, 0.41, 20.03], [6.12, 4.61, 21.16], [2.49, 4.51, 21.16], [3.1, 6.7, 21.51], [5.35, 7.05, 21.5], [6.12, 1.1, 22.16], [2.23, 1.28, 22.22], [3.01, 3.15, 22.67], [5.06, 2.97, 22.83], [2.06, 7.81, 23.23], [-0.02, 7.71, 23.32], [5.46, 9.58, 23.91], [3.32, 9.62, 23.45], [2.16, 3.66, 24.49], [0.07, 4.26, 24.15], [5.51, 6.29, 24.67], [3.06, 5.94, 24.42], [4.23, 8.25, 38.07], [2.69, 6.61, 38.28], [2.69, 0.06, 35.94], [4.22, 8.25, 36.02], [4.22, 8.25, 33.77], [5.76, 0.07, 33.77], [2.68, 0.06, 31.52], [4.22, 8.25, 31.58], [4.25, 8.24, 29.37], [2.68, 0.06, 29.31], [2.68, 0.06, 27.25], [4.21, 8.26, 27.09], [4.23, 4.98, 38.07], [2.69, 3.34, 38.28], [2.69, 6.61, 35.94], [4.22, 4.98, 36.02], [4.22, 4.98, 33.77], [5.76, 6.61, 33.77], [2.69, 6.6, 31.53], [4.22, 4.97, 31.58], [4.24, 4.99, 29.35], [2.68, 6.61, 29.33], [2.67, 6.63, 27.27], [4.21, 4.97, 27.09], [4.23, 1.7, 38.07], [2.69, 0.06, 38.28], [2.69, 3.34, 35.94], [4.22, 1.7, 36.02], [4.22, 1.7, 33.77], [5.76, 3.34, 33.77], [2.68, 3.33, 31.53], [4.22, 1.7, 31.57], [4.23, 1.71, 29.37], [2.68, 3.34, 29.32], [2.69, 3.29, 27.21], [4.22, 1.7, 27.05], [1.15, 8.25, 38.07], [5.76, 6.61, 38.28], [5.76, 0.06, 35.94], [1.15, 8.25, 36.02], [1.15, 8.25, 33.77], [2.69, 0.07, 33.77], [5.76, 0.07, 31.51], [1.15, 8.26, 31.58], [1.12, 8.23, 29.37], [5.76, 0.07, 29.31], [5.76, 0.07, 27.23], [1.15, 8.26, 27.07], [1.15, 4.98, 38.07], [5.76, 3.34, 38.28], [5.76, 6.61, 35.94], [1.15, 4.98, 36.02], [1.15, 4.98, 33.77], [2.69, 6.61, 33.77], [5.76, 6.62, 31.53], [1.15, 4.97, 31.58], [1.13, 4.98, 29.35], [5.76, 6.61, 29.35], [5.76, 6.67, 27.22], [1.16, 4.98, 27.1], [1.15, 1.7, 38.07], [5.76, 0.06, 38.28], [5.76, 3.34, 35.94], [1.15, 1.7, 36.02], [1.15, 1.7, 33.77], [2.69, 3.34, 33.77], [5.76, 3.35, 31.52], [1.15, 1.7, 31.58], [1.13, 1.71, 29.37], [5.76, 3.35, 29.31], [5.76, 3.34, 27.24], [1.15, 1.7, 27.08]], "largest_force_eV_per_A": 0.045}, "notes_on_the_results": {"known_limit": "Against measurements of liquid metals on crystals with a gap, this method's works of separation did worse than predicting no change. They are those of ideal, clean faces, and can be many times the measured ones, above all on diamond, SiC and nitrides. "}, "run_times": ["structure search with the learned potential PET-MAD and D3 (136 atoms): 241 s on 16 vCPUs (AMD EPYC).", "r²SCAN+rVV10 potentials and edges of a bulk crystal in our DFT code (16 atoms): 9 s on 16 vCPUs (AMD EPYC).", "HSE06 band edges of a bulk crystal in our DFT code (16 atoms): 15 s on 16 vCPUs (AMD EPYC).", "r²SCAN+rVV10 relaxation of a slab in our DFT code, 3 runs (64 to 136 atoms): 57 to 863 s each on 16 vCPUs (Intel Xeon).", "r²SCAN+rVV10 single point of a slab in our DFT code, 3 runs (64 to 136 atoms): 62 to 533 s each on 16 vCPUs (Intel Xeon)."]}